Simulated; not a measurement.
{"material": "I4/mmm Th₂N₂Te(101) on P2₁/m V₂O₅(001)", "family": "junctions of semiconductors and insulators", "design": {"substrate": "V2O5", "film": "Th2N2Te", "fit": 1}, "method": "One abrupt interface between two stoichiometric slabs in vacuum, at 0 K, with the film strained to the substrate. Indices are on the axes of each space group's standard setting. Each crystal was relaxed beforehand in r²SCAN+rVV10 in VASP. The learned potential PET-MAD ranked its faces and endings, and with D3 chose the arrangement, and but for magnetic metals and some other magnets set the film's thinning and inner displacements and each slab's far face, which DFT holds as they are. r²SCAN+rVV10 in our DFT code (PAW, 480 eV, dipole correction) relaxed up to 6 Å on each side of the interface, and the same atoms of each slab alone, for up to three pairs of endings. The values are those of the pair with the highest work of separation less the cost of its two cuts, which is the potential's less what the bare slabs gain in DFT. Band edges are those of the unstrained bulk crystals in HSE06, plus any spin–orbit shift from r²SCAN in VASP, lined up by the atoms' potentials in each slab's middle, and followed to the interface along any field there.", "check_against_measurements": {"summary": "The valence offsets were compared with published measurements on 103 pairs, whatever face was measured, and the conduction offsets on 40, many of them derived from measured gaps. They were 0.91 and 0.93 eV off (root mean square). Half of the valence offsets were within 0.38 eV, but 19 missed by over 1 eV, and the worst by 3.9 eV. Sorted afterwards, those with a face that is said to be made neutral by a partly filled plane, or with a warning of a field, did no better than predicting no change, and those with a gap of over 6 eV were about 1.2 eV off. The work and the dipole are unchecked. About a fifth of the library was added after this comparison: most of its magnets, ordered alloys and semimetals, every crystal of over 24 atoms, and those with Pr, Nd or a noble gas.", "properties": {"valence offset": {"bar": "missed, with a mean error in a change of 0.92 eV, against a bar of 0.35 and 1.76 for predicting no change", "least_change_taken_as_resolved": "0.95 eV"}, "conduction offset": {"bar": "missed, with a mean error in a change of 0.70 eV, against a bar of 0.35 and 1.42 for predicting no change", "least_change_taken_as_resolved": "0.95 eV"}}}, "known_limit": "Our DFT code often warns that a k-mesh, which is shifted off Γ, lacks the crystal's symmetry. For 107 bulk crystals with that warning, the HSE06 gaps were within 0.1 eV of VASP's. Its effect on the slabs is untested.", "warnings": ["Nothing tests how far the two crystals would react in time, or whether this interface could be grown. Other faces, endings or oxygen contents can give very different values."], "caution": "Some of these results are doubtful; see the notes after them.", "substrate": {"formula": "V2O5", "space_group": "P2_1/m", "lattice_lengths_A": [6.248, 3.549, 6.996], "face": "(001)", "cells_in_the_ending": 1, "outer_planes_before_relaxing": "O, VO at 1.5 Å, O₂ at 2.2 Å, V at 2.8 Å", "on_the_relaxed_bare_face": "each element's outermost atom lies at a depth of 0.0 Å for O and 1.5 Å for V", "hse06_gap_eV": 2.83, "r2scan_rvv10_gap_without_spin_orbit_coupling_eV": 1.75, "spin_orbit_coupling_included": false, "bare_ionisation_energy_eV": 9.77, "bare_electron_affinity_eV": 6.94}, "film": {"formula": "Th2N2Te", "space_group": "I4/mmm", "lattice_lengths_A": [4.096, 4.096, 13.086], "face": "(101)", "cells_in_the_ending": 1, "outer_planes_before_relaxing": "Th, N at 0.3 Å, Te at 1.3 Å, N at 2.3 Å", "on_the_relaxed_bare_face": "each element's outermost atom lies at a depth of 0.0 Å for Th, 0.1 Å for N and 1.1 Å for Te", "note": "The lattice lengths are the unstrained crystal's, and the bare levels the strained film's.", "hse06_gap_eV": 2.05, "r2scan_rvv10_gap_without_spin_orbit_coupling_eV": 1.98, "spin_orbit_coupling_included": true, "bare_ionisation_energy_eV": 3.35, "bare_electron_affinity_eV": 1.31}, "fit": "3 cells of Th₂N₂Te(101) on 4 of V₂O₅(001), with [13-1] along [1-20], in 88.7 Å² and 243 atoms; the film is strained by +3.5% and +1.7% in the plane and −0.9% along its normal", "values": {"valence_offset_eV": 2.68, "conduction_offset_eV": 1.9, "work_of_separation_J_per_m2": 0.94, "shortest_distance_across_A": 2.44, "interface_dipole_eV": -3.74, "alignment": "staggered (type II), with the lower conduction edge in V₂O₅ and the higher valence edge in Th₂N₂Te"}, "standard_errors": {"valence_offset_eV": 0.2, "conduction_offset_eV": 0.2, "interface_dipole_eV": 0.2}, "definitions": {"valence_offset_eV": "The film's valence edge less the substrate's.", "conduction_offset_eV": "The film's conduction edge less the substrate's.", "work_of_separation_J_per_m2": "The energy to part the interface into two relaxed slabs, with the film still strained.", "shortest_distance_across_A": "The shortest distance between an atom of the substrate and one of the film.", "interface_dipole_eV": "How far joining raises the film's levels against the substrate's, from where a common vacuum level puts them.", "standard_errors": "Rough allowances for tied endings, a field in a slab, charge in r²SCAN's bands or a semimetal's gap on the k-mesh. They aren't statistical, and leave out the method's own error."}, "search": ["the learned potential PET-MAD, with D3's dispersion, relaxed 32 placings, and has a work of separation of 1.43 J/m² for this one", "V₂O₅ ends, before relaxing and in one cell of its face, in O, VO at 1.5 Å, O₂ at 2.2 Å, V at 2.8 Å", "Th₂N₂Te ends, before relaxing and in one cell of its face, in Th, N at 0.3 Å, Te at 1.3 Å, N at 2.3 Å"], "other_endings": [], "bonding": "shortest distance across 2.44 Å (Th–O, the film's atom first); contacts within 1.17 times their covalent radii and 0.7 Å of both atoms' shortest: Th–O 4.5 per nm² at 2.44–2.49 Å", "structure": {"cell_A": [[7.098, 6.248, 0.0], [-7.098, 6.248, 0.0], [0.0, 0.0, 53.76]], "symbols": "O O V O O V O O V O O V O O O O V O O V O O V O O V O O O O V O O V O O V O O V O O O O V O O V O O V O O V O O O O V O O V O O V O O V O O O O V O O V O O V O O V O O O O V O O V O O V O O V O O O O V O O V O O V O O V O O O O V O O V O O V O O V O O O O V O O V O O V O O V O O O O V O O V O O V O O V O O O O V O O V O O V O O V O O Th N Te N Th Th N Te N Th Th N Te N Th Th N Te N Th Th N Te N Th Th N Te N Th Th N Te N Th Th N Te N Th Th N Te N Th Th N Te N Th Th N Te N Th Th N Te N Th Th N Te N Th Th N Te N Th Th N Te N Th", "substrate_atoms": 168, "positions_from_the_learned_potential_A": [[-0.88, 8.13, 6.78], [6.21, 5.88, 8.17], [-0.89, 7.73, 8.29], [-2.66, 7.76, 8.9], [-0.89, 9.63, 9.03], [-0.89, 11.16, 9.59], [4.43, 5.21, 10.05], [-0.89, 7.07, 10.53], [-2.67, 7.38, 10.97], [-2.66, 8.91, 11.5], [-0.89, 10.78, 11.68], [4.43, 4.57, 12.28], [-2.66, 6.4, 12.41], [-0.89, 8.2, 13.78], [4.44, 4.15, 13.79], [6.21, 5.95, 15.16], [-0.89, 7.8, 15.3], [-2.66, 7.81, 15.9], [-0.89, 9.67, 16.06], [-0.89, 11.22, 16.59], [4.44, 5.29, 17.06], [-0.89, 7.1, 17.5], [-2.66, 7.41, 17.97], [-2.66, 8.96, 18.5], [-0.89, 10.83, 18.66], [4.44, 4.58, 19.26], [-2.66, 6.44, 19.4], [-0.89, 8.24, 20.77], [4.44, 4.18, 20.78], [6.2, 6.02, 22.19], [-0.87, 7.89, 22.28], [-2.66, 7.84, 22.86], [-0.9, 9.74, 23.04], [-0.9, 11.28, 23.57], [4.42, 5.32, 24.08], [-0.86, 7.19, 24.53], [-2.66, 7.52, 24.86], [-2.66, 9.07, 25.35], [-0.9, 10.93, 25.66], [4.4, 4.63, 26.19], [-2.69, 6.58, 26.33], [4.33, 3.93, 27.65], [-4.43, 8.13, 6.78], [2.66, 5.88, 8.17], [-4.43, 7.73, 8.29], [0.89, 1.51, 8.9], [2.66, 3.38, 9.03], [2.66, 4.91, 9.59], [0.88, 5.21, 10.05], [-4.44, 7.07, 10.53], [0.88, 1.13, 10.97], [0.89, 2.66, 11.5], [2.66, 4.53, 11.68], [0.88, 4.57, 12.28], [-6.21, 6.4, 12.41], [-4.44, 8.2, 13.78], [0.89, 4.15, 13.79], [2.66, 5.95, 15.16], [-4.44, 7.8, 15.3], [0.89, 1.56, 15.9], [2.66, 3.43, 16.06], [2.66, 4.97, 16.59], [0.89, 5.29, 17.06], [-4.44, 7.1, 17.5], [0.89, 1.16, 17.97], [0.89, 2.71, 18.5], [2.66, 4.58, 18.66], [0.89, 4.58, 19.26], [-6.21, 6.44, 19.4], [-4.44, 8.24, 20.77], [0.89, 4.18, 20.78], [2.66, 6.02, 22.19], [-4.45, 7.87, 22.28], [0.86, 1.62, 22.92], [2.65, 3.49, 23.04], [2.66, 5.03, 23.57], [0.89, 5.35, 24.12], [-4.45, 7.2, 24.5], [0.88, 1.27, 24.95], [0.89, 2.77, 25.55], [2.64, 4.66, 25.65], [0.86, 4.77, 26.21], [-6.15, 6.49, 26.43], [0.89, 4.22, 27.75], [2.66, 8.13, 6.78], [-4.44, 5.88, 8.17], [2.66, 7.73, 8.29], [0.89, 7.76, 8.9], [2.66, 9.63, 9.03], [-4.44, 4.91, 9.59], [0.88, 11.46, 10.05], [2.66, 7.07, 10.53], [0.88, 7.38, 10.97], [0.89, 8.91, 11.5], [-4.44, 4.53, 11.68], [0.88, 10.82, 12.28], [0.89, 6.4, 12.41], [2.66, 8.2, 13.78], [0.89, 10.4, 13.79], [-4.44, 5.95, 15.16], [2.66, 7.8, 15.3], [0.89, 7.81, 15.9], [2.66, 9.67, 16.06], [-4.44, 4.97, 16.59], [0.89, 11.54, 17.06], [2.66, 7.1, 17.5], [0.89, 7.41, 17.97], [0.89, 8.96, 18.5], [-4.44, 4.58, 18.66], [0.89, 10.83, 19.26], [0.89, 6.44, 19.4], [2.66, 8.24, 20.77], [0.89, 10.43, 20.78], [-4.47, 6.01, 22.16], [2.68, 7.89, 22.29], [0.9, 7.88, 22.91], [2.67, 9.75, 23.04], [-4.44, 5.04, 23.56], [0.87, 11.55, 24.07], [2.67, 7.21, 24.57], [0.9, 7.51, 24.94], [0.88, 9.04, 25.47], [-4.43, 4.67, 25.63], [0.84, 10.96, 26.14], [0.95, 6.57, 26.51], [0.88, 10.42, 27.69], [-0.88, 1.88, 6.78], [-0.89, 5.88, 8.17], [-0.89, 1.48, 8.29], [4.43, 7.76, 8.9], [-0.89, 3.38, 9.03], [-0.89, 4.91, 9.59], [-2.66, 5.21, 10.05], [-0.89, 0.82, 10.53], [4.43, 7.38, 10.97], [-2.66, 2.66, 11.5], [-0.89, 4.53, 11.68], [-2.66, 4.57, 12.28], [4.44, 6.4, 12.41], [-0.89, 1.95, 13.78], [-2.66, 4.15, 13.79], [-0.89, 5.95, 15.16], [-0.89, 1.55, 15.3], [4.44, 7.81, 15.9], [-0.89, 3.43, 16.06], [-0.89, 4.97, 16.59], [-2.66, 5.29, 17.06], [-0.89, 0.85, 17.5], [4.44, 7.41, 17.97], [-2.66, 2.71, 18.5], [-0.89, 4.58, 18.66], [-2.66, 4.58, 19.26], [4.44, 6.44, 19.4], [-0.89, 1.99, 20.77], [-2.66, 4.18, 20.78], [-0.84, 6.01, 22.17], [-0.9, 1.65, 22.29], [4.44, 7.89, 22.94], [-0.88, 3.5, 23.06], [-0.88, 5.05, 23.57], [-2.66, 5.34, 24.03], [-0.9, 0.93, 24.6], [4.44, 7.5, 25.03], [-2.64, 2.77, 25.62], [-0.89, 4.71, 25.67], [-2.67, 4.76, 26.19], [4.38, 6.46, 26.47], [-2.74, 4.54, 27.79], [-0.65, 1.03, 46.98], [-1.57, 3.11, 46.89], [1.87, 7.28, 45.93], [5.72, 7.27, 44.94], [-2.48, 3.11, 44.72], [0.32, 9.36, 43.29], [-0.81, 3.11, 43.02], [3.01, 7.26, 42.06], [-0.24, 9.34, 41.09], [-1.29, 3.13, 40.73], [1.49, 9.32, 39.52], [0.43, 7.26, 39.16], [4.27, 7.26, 38.18], [1.03, 9.34, 37.22], [-0.03, 7.29, 36.86], [2.76, 9.32, 35.65], [1.69, 7.26, 35.29], [5.54, 7.26, 34.31], [2.33, 9.34, 33.4], [1.19, 7.26, 33.03], [-3.11, 3.03, 31.64], [2.84, 7.25, 31.49], [-0.17, 1.02, 30.57], [3.1, 9.19, 29.59], [2.1, 7.23, 29.28], [-0.65, 5.19, 46.98], [-1.57, 7.27, 46.89], [-5.23, 5.2, 45.93], [-1.38, 5.19, 44.94], [-2.48, 7.27, 44.72], [0.32, 1.03, 43.29], [-0.81, 7.27, 43.02], [-4.09, 5.17, 42.06], [-0.24, 1.01, 41.09], [-1.29, 7.29, 40.73], [-5.6, 7.24, 39.52], [0.43, 11.43, 39.16], [-2.82, 5.17, 38.18], [1.03, 1.01, 37.22], [-0.03, 11.46, 36.86], [-4.34, 7.24, 35.65], [-5.4, 5.18, 35.29], [-1.56, 5.17, 34.31], [-4.74, 7.26, 33.39], [-5.82, 5.18, 32.97], [-3.03, 7.26, 31.64], [-4.12, 5.15, 31.44], [-0.33, 5.23, 30.72], [-3.77, 7.27, 29.53], [-4.65, 5.17, 29.2], [-0.65, 9.36, 46.98], [5.53, 5.19, 46.89], [1.87, 3.11, 45.93], [-1.38, 9.35, 44.94], [4.62, 5.19, 44.72], [0.32, 5.19, 43.29], [-0.81, 11.44, 43.02], [3.01, 3.09, 42.06], [-0.24, 5.18, 41.09], [5.8, 5.21, 40.73], [1.49, 5.16, 39.52], [0.43, 3.1, 39.16], [-2.82, 9.34, 38.18], [1.03, 5.18, 37.22], [-0.03, 3.13, 36.86], [2.76, 5.16, 35.65], [1.69, 3.1, 35.29], [-1.56, 9.34, 34.31], [2.33, 5.16, 33.41], [1.28, 3.09, 32.96], [4.0, 5.22, 31.67], [2.98, 3.12, 31.43], [-0.34, 9.3, 30.71], [3.15, 5.3, 29.62], [2.52, 3.12, 29.16]], "relaxed_positions_A": [[-0.88, 8.13, 6.78], [6.21, 5.88, 8.17], [-0.89, 7.73, 8.29], [-2.66, 7.76, 8.9], [-0.89, 9.63, 9.03], [-0.89, 11.16, 9.59], [4.43, 5.21, 10.05], [-0.89, 7.07, 10.53], [-2.67, 7.38, 10.97], [-2.66, 8.91, 11.5], [-0.89, 10.78, 11.68], [4.43, 4.57, 12.28], [-2.66, 6.4, 12.41], [-0.89, 8.2, 13.78], [4.44, 4.15, 13.79], [6.21, 5.95, 15.16], [-0.89, 7.8, 15.3], [-2.66, 7.81, 15.9], [-0.89, 9.67, 16.06], [-0.89, 11.22, 16.59], [4.44, 5.29, 17.06], [-0.89, 7.1, 17.5], [-2.66, 7.41, 17.97], [-2.66, 8.96, 18.5], [-0.89, 10.83, 18.66], [4.44, 4.58, 19.26], [-2.66, 6.44, 19.4], [-0.89, 8.24, 20.77], [4.44, 4.18, 20.78], [6.19, 6.0, 22.18], [-0.88, 7.88, 22.29], [-2.66, 7.83, 22.85], [-0.9, 9.73, 23.04], [-0.91, 11.27, 23.57], [4.42, 5.31, 24.1], [-0.88, 7.14, 24.51], [-2.67, 7.48, 24.88], [-2.67, 9.03, 25.38], [-0.9, 10.9, 25.68], [4.43, 4.6, 26.19], [-2.69, 6.54, 26.34], [4.33, 3.95, 27.68], [-4.43, 8.13, 6.78], [2.66, 5.88, 8.17], [-4.43, 7.73, 8.29], [0.89, 1.51, 8.9], [2.66, 3.38, 9.03], [2.66, 4.91, 9.59], [0.88, 5.21, 10.05], [-4.44, 7.07, 10.53], [0.88, 1.13, 10.97], [0.89, 2.66, 11.5], [2.66, 4.53, 11.68], [0.88, 4.57, 12.28], [-6.21, 6.4, 12.41], [-4.44, 8.2, 13.78], [0.89, 4.15, 13.79], [2.66, 5.95, 15.16], [-4.44, 7.8, 15.3], [0.89, 1.56, 15.9], [2.66, 3.43, 16.06], [2.66, 4.97, 16.59], [0.89, 5.29, 17.06], [-4.44, 7.1, 17.5], [0.89, 1.16, 17.97], [0.89, 2.71, 18.5], [2.66, 4.58, 18.66], [0.89, 4.58, 19.26], [-6.21, 6.44, 19.4], [-4.44, 8.24, 20.77], [0.89, 4.18, 20.78], [2.66, 6.0, 22.19], [-4.45, 7.87, 22.29], [0.86, 1.6, 22.9], [2.65, 3.48, 23.04], [2.66, 5.02, 23.57], [0.89, 5.33, 24.1], [-4.45, 7.15, 24.48], [0.88, 1.22, 24.95], [0.88, 2.74, 25.52], [2.63, 4.63, 25.64], [0.88, 4.69, 26.21], [-6.16, 6.47, 26.42], [0.93, 4.17, 27.75], [2.66, 8.13, 6.78], [-4.44, 5.88, 8.17], [2.66, 7.73, 8.29], [0.89, 7.76, 8.9], [2.66, 9.63, 9.03], [-4.44, 4.91, 9.59], [0.88, 11.46, 10.05], [2.66, 7.07, 10.53], [0.88, 7.38, 10.97], [0.89, 8.91, 11.5], [-4.44, 4.53, 11.68], [0.88, 10.82, 12.28], [0.89, 6.4, 12.41], [2.66, 8.2, 13.78], [0.89, 10.4, 13.79], [-4.44, 5.95, 15.16], [2.66, 7.8, 15.3], [0.89, 7.81, 15.9], [2.66, 9.67, 16.06], [-4.44, 4.97, 16.59], [0.89, 11.54, 17.06], [2.66, 7.1, 17.5], [0.89, 7.41, 17.97], [0.89, 8.96, 18.5], [-4.44, 4.58, 18.66], [0.89, 10.83, 19.26], [0.89, 6.44, 19.4], [2.66, 8.24, 20.77], [0.89, 10.43, 20.78], [-4.47, 5.99, 22.15], [2.67, 7.89, 22.29], [0.9, 7.85, 22.9], [2.66, 9.73, 23.04], [-4.44, 5.03, 23.55], [0.87, 11.55, 24.08], [2.66, 7.16, 24.55], [0.89, 7.47, 24.94], [0.87, 9.0, 25.49], [-4.43, 4.64, 25.63], [0.87, 10.9, 26.16], [0.93, 6.51, 26.47], [0.94, 10.42, 27.73], [-0.88, 1.88, 6.78], [-0.89, 5.88, 8.17], [-0.89, 1.48, 8.29], [4.43, 7.76, 8.9], [-0.89, 3.38, 9.03], [-0.89, 4.91, 9.59], [-2.66, 5.21, 10.05], [-0.89, 0.82, 10.53], [4.43, 7.38, 10.97], [-2.66, 2.66, 11.5], [-0.89, 4.53, 11.68], [-2.66, 4.57, 12.28], [4.44, 6.4, 12.41], [-0.89, 1.95, 13.78], [-2.66, 4.15, 13.79], [-0.89, 5.95, 15.16], [-0.89, 1.55, 15.3], [4.44, 7.81, 15.9], [-0.89, 3.43, 16.06], [-0.89, 4.97, 16.59], [-2.66, 5.29, 17.06], [-0.89, 0.85, 17.5], [4.44, 7.41, 17.97], [-2.66, 2.71, 18.5], [-0.89, 4.58, 18.66], [-2.66, 4.58, 19.26], [4.44, 6.44, 19.4], [-0.89, 1.99, 20.77], [-2.66, 4.18, 20.78], [-0.86, 5.99, 22.16], [-0.9, 1.64, 22.29], [4.43, 7.86, 22.93], [-0.88, 3.49, 23.05], [-0.89, 5.04, 23.56], [-2.66, 5.32, 24.05], [-0.9, 0.88, 24.58], [4.43, 7.46, 25.02], [-2.66, 2.73, 25.63], [-0.89, 4.67, 25.67], [-2.66, 4.68, 26.19], [4.37, 6.44, 26.46], [-2.74, 4.5, 27.79], [-0.64, 1.05, 47.09], [-1.56, 3.13, 47.0], [1.88, 7.3, 46.04], [5.73, 7.29, 45.06], [-2.47, 3.13, 44.83], [0.33, 9.38, 43.41], [-0.81, 3.13, 43.14], [3.01, 7.28, 42.17], [-0.23, 9.36, 41.2], [-1.29, 3.15, 40.85], [1.5, 9.34, 39.64], [0.43, 7.28, 39.28], [4.28, 7.28, 38.3], [1.04, 9.36, 37.33], [-0.02, 7.31, 36.98], [2.77, 9.34, 35.76], [1.7, 7.28, 35.4], [5.55, 7.28, 34.43], [2.31, 9.36, 33.48], [1.2, 7.27, 33.14], [-3.1, 3.06, 31.8], [2.87, 7.27, 31.57], [-0.2, 1.01, 30.6], [3.17, 9.25, 29.69], [2.25, 7.26, 29.36], [-0.64, 5.21, 47.09], [-1.56, 7.29, 47.0], [-5.22, 5.22, 46.04], [-1.37, 5.21, 45.06], [-2.47, 7.29, 44.83], [0.33, 1.04, 43.41], [-0.81, 7.29, 43.14], [-4.08, 5.19, 42.17], [-0.23, 1.03, 41.2], [-1.29, 7.31, 40.85], [-5.6, 7.26, 39.64], [0.43, 11.45, 39.28], [-2.82, 5.19, 38.3], [1.04, 1.03, 37.33], [-0.02, 11.48, 36.98], [-4.33, 7.26, 35.76], [-5.4, 5.2, 35.4], [-1.55, 5.19, 34.43], [-4.76, 7.27, 33.48], [-5.84, 5.19, 33.09], [-3.05, 7.28, 31.8], [-4.11, 5.18, 31.55], [-0.32, 5.22, 30.74], [-3.73, 7.28, 29.64], [-4.57, 5.18, 29.29], [-0.64, 9.38, 47.09], [5.54, 5.21, 47.0], [1.88, 3.13, 46.04], [-1.37, 9.37, 45.06], [4.63, 5.21, 44.83], [0.33, 5.21, 43.41], [-0.81, 11.46, 43.14], [3.01, 3.11, 42.17], [-0.23, 5.2, 41.2], [5.81, 5.23, 40.85], [1.5, 5.18, 39.64], [0.43, 3.12, 39.28], [-2.82, 9.36, 38.3], [1.04, 5.2, 37.33], [-0.02, 3.15, 36.98], [2.77, 5.18, 35.76], [1.7, 3.12, 35.4], [-1.55, 9.36, 34.43], [2.32, 5.19, 33.49], [1.26, 3.1, 33.09], [4.01, 5.23, 31.81], [2.99, 3.12, 31.54], [-0.34, 9.31, 30.74], [3.21, 5.29, 29.7], [2.58, 3.14, 29.26]], "largest_force_eV_per_A": 0.071}, "notes_on_the_results": {"warnings": ["The slab of Th₂N₂Te carries a field, by which its levels are put 0.36 eV higher at the interface than in its middle. The values are less sure for that.", "In the slab of Th₂N₂Te, the elements' potentials have shifted from the bulk's by amounts that differ by 0.34 eV, and their mean places its edges.", "In r²SCAN's narrower gaps the two crystals' bands overlap, so charge that passes between them may make the offsets too small."]}, "run_times": ["structure search with the learned potential PET-MAD and D3 (243 atoms): 906 s on 16 vCPUs (AMD EPYC).", "r²SCAN+rVV10 potentials and edges of a bulk crystal in our DFT code, 2 runs (5 to 14 atoms): 4 to 6 s each on 16 vCPUs (AMD EPYC).", "HSE06 band edges of a bulk crystal in our DFT code, 2 runs (5 to 14 atoms): 9 to 11 s each on 16 vCPUs (AMD EPYC).", "r²SCAN+rVV10 relaxation of a slab in our DFT code, 3 runs (75 to 243 atoms): 119 to 987 s each on 16 vCPUs (Intel Xeon).", "r²SCAN+rVV10 single point of a slab in our DFT code, 3 runs (75 to 243 atoms): 29 to 384 s each on 16 vCPUs (AMD EPYC, Intel Xeon)."]}